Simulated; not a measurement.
{"reaction": "SiCl(OH)3 + H2O → Si(OH)4 + HCl", "what": "Protolysis in the gas: the OH of H2O takes the place of Cl on Si, and that leaves with its H.", "about": "One reaction of two uncharged molecules in the gas. The first is a precursor for atomic layer or chemical vapour deposition, a fragment of one or the product of its earlier exchanges, and the other a co-reactant, etchant, by-product or radical that it may meet. Such reactions run where doses overlap, and are only analogues of those on a surface. The reaction was listed by rule, so the same pair may react faster in another way, and its molecules may never have been made. Each is taken as a monomer, though some, such as BH3 and many of Al's, dimerise. Formulas show which atoms are joined, and no multiple bonds.", "method": {"program": "PySCF 2.15.1, in Gaussian basis sets with density fitting. Elements beyond Kr have scalar-relativistic core potentials, and lighter ones no relativity.", "search": "The learned potential OrbMol-v2 searched each molecule's shapes, conformers and spins. It sought the path from random guesses with the bonds half made, and by drawing the free molecules together, and followed each saddle down on both sides. Isomers of one complex are taken to interconvert freely.", "structures": "The lowest few forms of each molecule and the lowest path's saddles were relaxed in ωB97X-D3(BJ), in def2-TZVP with def2-SVP on C and H. So were that path's intermediates, and the reactants' complex and the deepest one where the potential binds them by over 34 kJ/mol, in one whole spin. That functional also gave the harmonic vibrations (by finite differences), the dipoles, the Mayer bond orders and the Hirshfeld charges, whose free atoms are spherical, spin-restricted Hartree–Fock ones.", "energies": "Single points on those structures in def2-TZVPD, with no counterpoise correction. ωB97M-V is the main method, and each molecule has the spin that is lowest in it. Open shells are unrestricted, and so is a singlet saddle, pair's complex or molecule with a partly filled d shell, where ωB97X-D3(BJ) finds that lower. Those states were tested for stability only in that functional, from which the others start. The d⁰ molecules of Cr, Ru and Os were tested too, unless a doubt says otherwise, but are taken as open shells only where all four functionals prefer that by 8 kJ/mol or more, since exact exchange favours it. Other singlet molecules are restricted and untested. r²SCAN has no exact exchange, and usually puts barriers too low. Spin–orbit coupling is left out, but for the levels of free O, OH and halogen atoms, which are from separate first-order PBE0 runs in our DFT code.", "CCSD(T)": "On restricted Hartree–Fock orbitals with a frozen core, in def2-TZVPP, plus MP2's change on going to def2-QZVPP. It isn't extrapolated to a complete basis. Transition metals' outer s and p shells, and the d shells of Ga to Br and In to I, are correlated in these valence bases with no counterpoise correction, which overbinds their saddles and complexes (by up to 26 kJ/mol, or 39%, in a few tests in MP2).", "thermal_terms": "Ideal gases at 1 bar, of rigid rotors with unscaled harmonic vibrations, each in one conformer. The entropy of modes under about 100 cm⁻¹ is damped by Grimme's formula. All the methods share these terms.", "rates": "Transition-state theory from the free reactants over each saddle, with Eckart's tunnelling. That is in series with their meeting, as hard spheres 5 Å across, and with the products' parting, by detailed balance with such a meeting (or for a single product, with its falling apart at kT/h). They're forward rates, in the limit of high pressure, with any complex in a steady state. An error of 10 kJ/mol changes one eightfold at 300 °C. The shared entropies' error can be tenfold too, and isn't in the spread."}, "known_errors": ["Against measurements on small molecules, ωB97M-V missed three of our five marks. Its reaction enthalpies are off by 7 kJ/mol on average (8%) in 27 cases with no transition metal, which passed, and by 20 (24%) in 14 with one, which missed. Its 16 rates of abstraction are off threefold on average, which passed. Its 12 other rates are off twentyfold, and their changes between like cases by 106%, which missed. The worst are its only two of transition metals: Ti(NMe2)4 with NH3 is ten million times too slow, for no known reason, and Fe(CO)4 with H2, which changes spin, 20,000 times too fast. Its 20 activation energies are off by 7 kJ/mol (42%), which missed. In that order CCSD(T), which lacks that Ti case, is off by 6%, 16%, elevenfold, eightfold and 21%. Four more cases have no calculated rate. Nearly all the rates are of silanes and germanes, and none is of Mo, W, Ru, Rh or Ir, nor of an exchange between centres, a silylation, an addition to an oxo or a transfer of O.", "In 47 random cases with a rate, most of them small, a separate search from other random starts gave one over ten times higher in 1 (2%), by 300,000 times, and over ten times lower in 2.", "DFT refines only the potential's lowest saddle for a stage, unless that fails. "], "molecules": {"SiCl(OH)3": {"spin": "singlet", "reacting_bonds": ["Si–Cl 2.06 Å, order 1.13"], "charges_e": ["Si +0.52"], "dipole_D": 0.68, "symmetry_number": 3}, "H2O": {"spin": "singlet", "reacting_bonds": ["H–O 0.96 Å, order 1.00"], "dipole_D": 2.05, "symmetry_number": 2}, "Si(OH)4": {"spin": "singlet", "reacting_bonds": ["Si–O 1.64 Å, order 1.25"], "charges_e": ["Si +0.57"], "dipole_D": 0.01, "symmetry_number": 2}, "HCl": {"spin": "singlet", "reacting_bonds": ["H–Cl 1.28 Å, order 0.99"], "dipole_D": 1.26, "symmetry_number": 1}}, "reaction_enthalpy_at_298_K_kJ_mol": {"ωB97M-V": -15.8, "PW6B95-D3(BJ)": -14.4, "PBE0-D3(BJ)": -10.2, "r²SCAN-D4": -14.5, "CCSD(T)": -18.8, "range": "8.6 kJ/mol, 58% of their mean size", "signs": "agree"}, "of_which_zero_point_kJ_mol": -3.7, "reaction_entropy_at_298_K_J_mol_K": -15.8, "ωB97M-V_reaction_free_energy_at_1_bar_kJ_mol": {"100 °C": -10.1, "200 °C": -8.9, "300 °C": -7.7, "400 °C": -6.7}, "paths": [{"whole_spin": "singlet", "tries": 336, "path": "The lowest found. A lower one may exist.", "stages": [{"saddle_between": "the reactants' complex and the products' complex, by descents in DFT", "imaginary_mode_cm-1": "101i", "enthalpy_over_the_free_reactants_at_298_K_kJ_mol": {"ωB97M-V": 45.9, "PW6B95-D3(BJ)": 46.7, "PBE0-D3(BJ)": 46.9, "r²SCAN-D4": 43.4, "CCSD(T)": 53.2, "range": "9.8 kJ/mol, 21% of their mean size", "signs": "agree"}, "of_which_zero_point_kJ_mol": 14.6, "entropy_at_298_K_J_mol_K": -164.9, "parting": ["Si–Cl 2.45 Å, order 0.62", "H–O 0.99 Å, order 0.86"], "forming": ["Si–O 1.84 Å, order 0.70", "H–Cl 2.13 Å, order 0.12"], "charge_on_the_first_reactants_atoms_e": -0.31, "structure_Å": "O 0.00 0.00 0.00; H 0.43 0.76 0.41; Si 0.72 -0.48 -1.39; O 2.15 -1.25 -1.45; H 2.91 -0.67 -1.31; O -0.35 -1.66 -1.86; H -0.70 -2.21 -1.14; Cl 1.93 1.65 -1.35; O 0.27 0.33 -2.97; H 0.54 1.28 -2.93; H -0.64 0.15 -3.27"}], "lowest_complexes_found": [{"what": "the reactants' complex", "enthalpy_over_the_free_reactants_at_298_K_kJ_mol": {"ωB97M-V": -28.7, "PW6B95-D3(BJ)": -26.1, "PBE0-D3(BJ)": -29.5, "r²SCAN-D4": -30.3, "range": "4.2 kJ/mol, 15% of their mean size", "signs": "agree"}, "entropy_at_298_K_J_mol_K": -129.4, "parting": ["Si–Cl 2.04 Å, order 1.17", "H–O 0.97 Å, order 0.98"], "forming": ["Si–O 3.42 Å, order 0.04", "H–Cl 4.13 Å, order 0.00"], "charge_on_the_first_reactants_atoms_e": -0.06}]}], "rates": {"°C": [100, 200, 300, 400], "log10_rate_constant_cm3_per_molecule_and_s": {"ωB97M-V": [-21.4, -19.9, -18.9, -18.2], "PW6B95-D3(BJ)": [-21.6, -20.0, -19.0, -18.2], "PBE0-D3(BJ)": [-21.6, -20.0, -19.0, -18.2], "r²SCAN-D4": [-21.1, -19.6, -18.7, -18.0], "CCSD(T)": [-22.5, -20.7, -19.6, -18.7], "range": [1.4, 1.1, 0.9, 0.7]}, "ωB97M-V_log10_chance_per_collision": [-12.2, -10.7, -9.7, -9.0], "ωB97M-V_limited_at_300_°C_by": "a saddle", "ωB97M-V_tunnelling_factor_at_the_highest_saddle": [1.0, 1.0, 1.0, 1.0]}, "doubts": ["Some of these results are doubtful; see the notes after them."], "notes_on_the_results": {"doubts": ["On the potential the singlet saddle's descent towards the reactants stops in a strained form, about 41 kJ/mol over them. The way between the two wasn't sought, so the barrier may be higher."]}, "run_times": ["search over shapes, conformers and spins, with the learned potential OrbMol-v2, 4 runs (2 to 9 atoms): 10 to 30 s each on 4 vCPUs (AMD EPYC, Intel Xeon).", "ωB97X-D3(BJ) relaxations and vibrations, and single points in four functionals, in PySCF, 2 runs (8 to 9 atoms): 128 to 154 s each on 8 vCPUs (AMD EPYC).", "ωB97X-D3(BJ) relaxations and vibrations, and single points in four functionals, in PySCF, 2 runs (2 to 3 atoms): 8 to 18 s each on 4 vCPUs (AMD EPYC).", "search for a reaction's path, with the learned potential OrbMol-v2, 2 runs (11 atoms): 226 to 546 s each on 16 vCPUs (AMD EPYC, Intel Xeon).", "ωB97X-D3(BJ) saddle search and vibrations, and single points in four functionals, in PySCF (11 atoms): 1,049 s on 8 vCPUs (AMD EPYC).", "ωB97X-D3(BJ) relaxation of a complex, its vibrations, and single points in four functionals, in PySCF (11 atoms): 388 s on 8 vCPUs (AMD EPYC).", "CCSD(T) in a triple-zeta basis, and MP2 in that and a quadruple-zeta one, in PySCF (11 atoms): 600 s on 16 vCPUs (AMD EPYC).", "CCSD(T) in a triple-zeta basis, and MP2 in that and a quadruple-zeta one, in PySCF, 2 runs (8 to 9 atoms): 272 to 360 s each on 8 vCPUs (AMD EPYC).", "CCSD(T) in a triple-zeta basis, and MP2 in that and a quadruple-zeta one, in PySCF, 2 runs (2 to 3 atoms): 4 to 5 s each on 4 vCPUs (AMD EPYC)."]}